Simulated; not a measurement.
{"property": "nucleation of a metal on a surface: a small cluster, flat against heaped", "metal": "Sn", "atoms": 3, "substrate": "monolayer 1T-SnS₂", "series": ["Sn clusters on monolayer 1T-SnS₂, by the number of atoms", "Clusters of 3 atoms on monolayer 1T-SnS₂, by the metal", "Clusters of 3 Sn atoms, by the substrate"], "slab": "It's one free-standing layer. Its cell has 48 atoms.", "method": "Plane-wave PAW DFT, with a dipole correction, a 2×2 k-mesh and 0.03 eV of Gaussian smearing, from which the energies are extrapolated to none. r²SCAN+rVV10 (cutoff 450 eV) chose the structures. PBEsol (420 eV) and rev-vdW-DF2 (420 eV) relaxed those again wherever they give a value, with no wider search. Each of these has its own lattice constant. In the DFT code each final energy had a search for lower electronic states with collinear spins, which doesn't try every magnetic order. There is no spin–orbit, zero-point or thermal term, and no vibrations were calculated. The free atom is in each method's lowest state, which needn't be the real atom's.", "search": "The learned potentials PET-MAD-S v1.6.0 and PET-OMat-S v1.0.0 (with D3) and a third one relaxed 370 random, grown and altered starts, and any that split or came within 4.3 Å of its periodic image was dropped. r²SCAN+rVV10 at 450 eV on a 1×1 k-mesh shifted off Γ began to relax 14 of their low structures, and went on with 6, of which 4 had the full settings. A potential also chose some of the relaxations' steps, but every structure here ends on DFT's own forces (at most 0.06 eV/Å, or 0.08 in the other relaxed methods).", "definitions": "A cluster is heaped if an atom sits on top of others, or stands over 1.2 Å above one and clearly further from the slab, so an upright one counts. Any other is called flat, and can be tilted, puckered or even three-dimensional. Either may be a saddle. One under which a bond of the slab has parted counts apart, as reacted. Reactions, alloying and defects weren't searched for. But for their difference, the energies are of the lower of flat and heaped, and a positive binding is a gain.", "known_errors": "This method missed our own marks against measurements. In r²SCAN+rVV10, dimers' binding on metals had a median error of 47% (0.09 eV; always guessing the measured median gives 34%), too strong in 6 of 14, with the right sign in 10 of 11 changes over 0.1 eV. Lone atoms' binding, nearly all on metals, had a median error of 26% (0.53 eV; always guessing the measured median gives 15%), too strong in 21 of 26, with the right sign in 48 of 62 changes over 0.1 eV. Whether the flat cluster of six is the lower gave the observed wetting in 50 of 59 pairs, and wrongly said 'wets' in 9 and 'does not wet' in 0, while guessing that metals alone are wetted gets 50. No nitride, silica or passivated face was among these. A search of twice the effort from another seed, on 25 random pairs of this sort, ended over 0.1 eV lower for 8 of 129 structures and as much higher for 1 (by at most 1.2 eV, or 11% of that one's binding against free atoms). It found 6 forms that the first hadn't, and missed 3. With a denser mesh (and a metal one layer thicker) or a wider sheet, the binding per atom of 12 clusters of four against free atoms moved by at most 0.09 eV (2%). Heaped less flat moved by at most 0.11 eV (10% of its mean size), but for one case whose new search missed the lowest heap, by 2.0 eV.", "doubts": ["Some of these results are doubtful; see the notes after them."], "energies_eV": {"heaped less flat, for the whole cluster (positive if flat is lower)": {"r²SCAN+rVV10": 0.78, "PBEsol": 0.82, "rev-vdW-DF2": 0.98}, "binding per atom, against lone adatoms": {"r²SCAN+rVV10": 0.28, "PBEsol": 0.01, "rev-vdW-DF2": -0.02}, "binding of the last atom, against a lone adatom": {"r²SCAN+rVV10": 0.68, "PBEsol": 0.2, "rev-vdW-DF2": 0.14}, "binding per atom, against free atoms": {"r²SCAN+rVV10": 2.6, "PBEsol": 2.94, "rev-vdW-DF2": 2.84}}, "agreement_on_the_sign": {"heaped less flat, for the whole cluster (positive if flat is lower)": "all 3 methods agree", "binding per atom, against lone adatoms": "too close to tell, as a value is within 0.04 eV of zero"}, "structures_in_r²SCAN+rVV10": {"surface_cell_ang": [[14.62, 0.0], [7.31, 12.66]], "flat": {"shape": "planar", "raised_atoms": 0, "distances_between_neighbours_ang": [3.02, 3.07, 3.73], "each_atom's_nearest_in_the_slab_ang": ["S 2.51, S 2.74", "S 2.51", "S 2.56, S 2.66"], "heights_over_the_clean_slab's_highest_atom_but_H_ang": [1.89, 2.39, 1.98], "largest_move_of_a_slab_atom_but_H_ang": 0.28, "bader_charge_e": 1.57, "atoms'_Hirshfeld_moments_muB": [0.0, 0.0, 0.0], "moment_of_the_cell_muB": 0.0, "highest_filled_and_lowest_empty_level_on_the_mesh_from_the_vacuum_eV": [-4.71, -4.55], "binding_within_the_cluster_lifted_off_and_frozen_eV": 4.77, "binding_of_that_frozen_cluster_to_the_slab_eV": 3.03, "distance_to_its_periodic_image_ang": 11.5, "atoms_from_its_middle_ang": ["Sn -1.23 -1.62 -0.20", "Sn -0.77 1.37 0.30", "Sn 2.00 0.24 -0.10"], "nearest_slab_atoms_ang": ["S -0.98 1.79 -2.17", "S -2.92 -1.25 -2.02", "S 2.60 1.73 -2.09", "S 0.85 -1.29 -1.95"]}, "heaped": {"shape": "planar", "raised_atoms": 1, "distances_between_neighbours_ang": [2.75, 2.82, 3.18], "each_atom's_nearest_in_the_slab_ang": ["S 2.66", "S 2.70, S 2.84, S 2.84", "S 4.45"], "heights_over_the_clean_slab's_highest_atom_but_H_ang": [2.41, 1.84, 4.36], "largest_move_of_a_slab_atom_but_H_ang": 0.11, "bader_charge_e": 0.91, "atoms'_Hirshfeld_moments_muB": [0.0, 0.0, 0.0], "moment_of_the_cell_muB": 0.0, "highest_filled_and_lowest_empty_level_on_the_mesh_from_the_vacuum_eV": [-5.02, -4.67], "binding_within_the_cluster_lifted_off_and_frozen_eV": 5.5, "binding_of_that_frozen_cluster_to_the_slab_eV": 1.52, "distance_to_its_periodic_image_ang": 12.0, "atoms_from_its_middle_ang": ["Sn -1.49 -0.86 -0.46", "Sn 1.22 0.70 -1.03", "Sn 0.27 0.16 1.49"], "nearest_slab_atoms_ang": ["S -0.50 -0.29 -2.86", "S 1.32 2.89 -2.84", "S 3.16 -0.30 -2.84"]}}, "lone_adatom": {"binding_against_the_free_atom_eV": {"r²SCAN+rVV10": 2.32, "PBEsol": 2.93, "rev-vdW-DF2": 2.87}, "in_r²SCAN+rVV10": {"each_atom's_nearest_in_the_slab_ang": ["S 2.61, S 2.61, S 2.62"], "heights_over_the_clean_slab's_highest_atom_but_H_ang": [1.66], "largest_move_of_a_slab_atom_but_H_ang": 0.1, "bader_charge_e": 1.0, "atoms'_Hirshfeld_moments_muB": [0.0], "moment_of_the_cell_muB": 0.0, "highest_filled_and_lowest_empty_level_on_the_mesh_from_the_vacuum_eV": [-4.79, -4.74]}}, "free_atom's_unpaired_electrons": {"r²SCAN+rVV10": 2.0, "PBEsol": 2.0, "rev-vdW-DF2": 2.0, "HSE06+D3(BJ)": 2.0}, "clean_slab_in_r²SCAN+rVV10": {"band_edges_from_the_vacuum_on_a_3x3_mesh_through_Gamma_eV": [-7.12, -5.16]}, "other_runs": "Those of the lone adatom, the clean slab and the other references are in this pair's record of two atoms, and each smaller cluster's in its own.", "notes_on_the_results": {"doubts": ["The program questioned the state or energy of the free atom in PBEsol (fractionally_occupied_shell) and the free atom in rev-vdW-DF2 (fractionally_occupied_shell)."]}, "run_times": ["relaxations with a learned potential, and not DFT, 4 runs (51 atoms): 1 to 11 s each on one shared H100.", "search for a cluster's structures on the learned potential PET-MAD-S v1.6.0 (51 atoms): 141 s on 8 vCPUs (Intel Xeon).", "search for a cluster's structures on the learned potential PET-OMat-S v1.0.0 (51 atoms): 183 s on 8 vCPUs (AMD EPYC).", "r²SCAN+rVV10 points of a first look at a cluster, in the DFT code, 5 runs (51 atoms): 10 to 17 s each on one H100.", "r²SCAN+rVV10 points of a first look at a cluster (first steps chosen on PET-MAD-S v1.6.0, corrected to them), in the DFT code, 4 runs (51 atoms): 17 to 24 s each on one H100.", "r²SCAN+rVV10 points of a first look at a cluster (first steps chosen on PET-OMat-S v1.0.0, corrected to them), in the DFT code, 5 runs (51 atoms): 16 to 20 s each on one H100.", "r²SCAN+rVV10 points that relax a cluster (first steps chosen on PET-MAD-S v1.6.0, corrected to them), in the DFT code, 2 runs (51 atoms): 19 to 26 s each on one H100.", "r²SCAN+rVV10 points that relax a cluster (first steps chosen on PET-OMat-S v1.0.0, corrected to them), in the DFT code, 2 runs (51 atoms): 13 to 18 s each on one H100.", "r²SCAN+rVV10 points that relax a cluster, in the DFT code, 2 runs (51 atoms): 12 to 14 s each on one H100.", "r²SCAN+rVV10 points that relax a cluster, with the search for lower states (first steps chosen on PET-MAD-S v1.6.0, corrected to them), in the DFT code (51 atoms): 25 s on one H100.", "r²SCAN+rVV10 points that relax a cluster, with the search for lower states (first steps chosen on PET-OMat-S v1.0.0, corrected to them), in the DFT code, 2 runs (51 atoms): 22 to 34 s each on one H100.", "r²SCAN+rVV10 points that relax a cluster, with the search for lower states, in the DFT code (51 atoms): 18 s on one H100.", "PBEsol points that relax a cluster, with the search for lower states (first steps chosen on PET-MAD-S v1.6.0, corrected to them), in the DFT code (51 atoms): 23 s on one H100.", "rev-vdW-DF2 points that relax a cluster, with the search for lower states (first steps chosen on PET-MAD-S v1.6.0, corrected to them), in the DFT code (51 atoms): 33 s on one H100.", "r²SCAN+rVV10 single points of a cluster lifted off its slab, with the search for lower states, in the DFT code, 2 runs (3 atoms): 9 to 10 s each on one H100.", "PBEsol points that relax a cluster, with the search for lower states, in the DFT code (51 atoms): 14 s on one H100.", "rev-vdW-DF2 points that relax a cluster, with the search for lower states, in the DFT code (51 atoms): 15 s on one H100."]}